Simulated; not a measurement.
{"series": "Reactions of Ru(acac)2(CO) in the gas: oxidative addition", "what_changes": "the other molecule", "about": "These values are gathered from the members' own records, and the series may have further members that aren't given here. A pair of members is compared in the methods that have both. The methods disagree on it if two put it in opposite orders, each by more than any stated margin, and it's otherwise too close to tell if one is within that margin. Signs are counted likewise. A percentage is null where the mean size is within the margin. Agreement between methods doesn't show that they're right.", "quantities": [{"quantity": "the reaction's enthalpy at 298 K, in kJ/mol", "methods_and_checks": ["Single points in def2-TZVPD in PySCF, on ωB97X-D3(BJ) structures (or in a few cases ωB97X-V's) that the learned potential OrbMol-v2 proposed, with harmonic thermal terms. Each is one reaction of free molecules in the gas, which was listed by rule, and the pair may react faster in another way. Against measurements on small molecules, ωB97M-V missed three of our five marks. Its reaction enthalpies are off by 7 kJ/mol on average (8%) in 27 cases with no transition metal, which passed, and by 20 (24%) in 14 with one, which missed. Its 16 rates of abstraction are off threefold on average, which passed. Its 12 other rates are off twentyfold, and their changes between like cases by 106%, which missed. The worst are its only two of transition metals: Ti(NMe2)4 with NH3 is ten million times too slow, for no known reason, and Fe(CO)4 with H2, which changes spin, 20,000 times too fast. Its 20 activation energies are off by 7 kJ/mol (42%), which missed. In that order CCSD(T), which lacks that Ti case, is off by 6%, 16%, elevenfold, eightfold and 21%. Four more cases have no calculated rate. Nearly all the rates are of silanes and germanes, and none is of Mo, W, Ru, Rh or Ir, nor of an exchange between centres, a silylation, an addition to an oxo or a transfer of O."], "members": [{"member": "Ru(acac)2(CO) + CH3CH2I → Ru(C2H5)(acac)2I(CO) (acac is acetylacetonate, C5H7O2)", "note": "Its own record has doubts.", "ωB97M-V": 27.0, "PW6B95-D3(BJ)": 30.0, "PBE0-D3(BJ)": 28.8, "r²SCAN-D4": 2.2}, {"member": "Ru(acac)2(CO) + CH3OH → RuH(CH3O)(acac)2(CO) (acac is acetylacetonate, C5H7O2)", "note": "Its own record has doubts.", "ωB97M-V": 103.0, "PW6B95-D3(BJ)": 102.9, "PBE0-D3(BJ)": 94.1, "r²SCAN-D4": 48.1}, {"member": "Ru(acac)2(CO) + H2 → RuH2(acac)2(CO) (acac is acetylacetonate, C5H7O2)", "note": "Its own record has doubts.", "ωB97M-V": 31.7, "PW6B95-D3(BJ)": 42.3, "PBE0-D3(BJ)": 25.4, "r²SCAN-D4": 11.0}, {"member": "Ru(acac)2(CO) + HCl → RuH(acac)2Cl(CO) (acac is acetylacetonate, C5H7O2)", "note": "Its own record has doubts.", "ωB97M-V": 35.0, "PW6B95-D3(BJ)": 40.3, "PBE0-D3(BJ)": 30.9, "r²SCAN-D4": 2.2}, {"member": "Ru(acac)2(CO) + HI → RuH(acac)2I(CO) (acac is acetylacetonate, C5H7O2)", "note": "Its own record has doubts.", "ωB97M-V": 0.4, "PW6B95-D3(BJ)": 0.5, "PBE0-D3(BJ)": -9.3, "r²SCAN-D4": -30.1}, {"member": "Ru(acac)2(CO) + N2H4 → Ru(acac)2(NH2)2(CO) (acac is acetylacetonate, C5H7O2)", "note": "Its own record has doubts.", "ωB97M-V": 2.1, "PW6B95-D3(BJ)": -2.2, "PBE0-D3(BJ)": -4.5, "r²SCAN-D4": -63.0}, {"member": "Ru(acac)2(CO) + NH3 → RuH(acac)2(NH2)(CO) (acac is acetylacetonate, C5H7O2)", "note": "Its own record has doubts.", "ωB97M-V": 123.2, "PW6B95-D3(BJ)": 130.6, "PBE0-D3(BJ)": 119.0, "r²SCAN-D4": 87.2}, {"member": "Ru(acac)2(CO) + Si2H6 → Ru(SiH3)2(acac)2(CO) (acac is acetylacetonate, C5H7O2)", "note": "Its own record has doubts.", "ωB97M-V": -73.0, "PW6B95-D3(BJ)": -64.6, "PBE0-D3(BJ)": -62.1, "r²SCAN-D4": -72.9}, {"member": "Ru(acac)2(CO) + SiH2Cl2 → Ru(SiH2Cl)(acac)2Cl(CO) (acac is acetylacetonate, C5H7O2) (Ru(SiH2Cl)(acac)2Cl(CO) as a triplet)", "note": "Its own record has doubts.", "ωB97M-V": 168.6, "PW6B95-D3(BJ)": 177.3, "PBE0-D3(BJ)": 166.5, "r²SCAN-D4": 151.7}, {"member": "Ru(acac)2(CO) + SiH2Cl2 → RuH(SiHCl2)(acac)2(CO) (acac is acetylacetonate, C5H7O2)", "note": "Its own record has doubts.", "ωB97M-V": -88.9, "PW6B95-D3(BJ)": -80.1, "PBE0-D3(BJ)": -88.6, "r²SCAN-D4": -101.6}, {"member": "Ru(acac)2(CO) + SiH4 → RuH(SiH3)(acac)2(CO) (acac is acetylacetonate, C5H7O2)", "note": "Its own record has doubts.", "ωB97M-V": -1.0, "PW6B95-D3(BJ)": 5.1, "PBE0-D3(BJ)": -6.9, "r²SCAN-D4": -21.9}], "agreement": {"margin": 4.0, "all methods": {"on_each_member's_sign": {"agree": 6, "disagree": 1, "too_close_to_tell": 4}, "on_each_pair's_order": {"agree": 49, "disagree": 2, "too_close_to_tell": 4}}, "PW6B95-D3(BJ) against ωB97M-V": {"on_each_member's_sign": {"agree": 8, "disagree": 0, "too_close_to_tell": 3}, "on_each_pair's_order": {"agree": 51, "disagree": 0, "too_close_to_tell": 4}, "mean_difference": 4.91, "mean_absolute_difference_as_percent_of_the_mean_size": 9.6, "mean_absolute_difference_in_changes_between_members_as_percent_of_their_mean_size": 6.0}, "PBE0-D3(BJ) against ωB97M-V": {"on_each_member's_sign": {"agree": 8, "disagree": 0, "too_close_to_tell": 3}, "on_each_pair's_order": {"agree": 49, "disagree": 0, "too_close_to_tell": 6}, "mean_difference": -3.16, "mean_absolute_difference_as_percent_of_the_mean_size": 9.3, "mean_absolute_difference_in_changes_between_members_as_percent_of_their_mean_size": 7.1}, "r²SCAN-D4 against ωB97M-V": {"on_each_member's_sign": {"agree": 6, "disagree": 0, "too_close_to_tell": 5}, "on_each_pair's_order": {"agree": 50, "disagree": 0, "too_close_to_tell": 5}, "mean_difference": -28.7, "mean_absolute_difference_as_percent_of_the_mean_size": 48.2, "mean_absolute_difference_in_changes_between_members_as_percent_of_their_mean_size": 23.6}}}, {"quantity": "the enthalpy of the fastest path's highest saddle over the free reactants at 298 K, in kJ/mol", "methods_and_checks": ["Single points in def2-TZVPD in PySCF, on ωB97X-D3(BJ) structures (or in a few cases ωB97X-V's) that the learned potential OrbMol-v2 proposed, with harmonic thermal terms. Each is one reaction of free molecules in the gas, which was listed by rule, and the pair may react faster in another way. Against measurements on small molecules, ωB97M-V missed three of our five marks. Its reaction enthalpies are off by 7 kJ/mol on average (8%) in 27 cases with no transition metal, which passed, and by 20 (24%) in 14 with one, which missed. Its 16 rates of abstraction are off threefold on average, which passed. Its 12 other rates are off twentyfold, and their changes between like cases by 106%, which missed. The worst are its only two of transition metals: Ti(NMe2)4 with NH3 is ten million times too slow, for no known reason, and Fe(CO)4 with H2, which changes spin, 20,000 times too fast. Its 20 activation energies are off by 7 kJ/mol (42%), which missed. In that order CCSD(T), which lacks that Ti case, is off by 6%, 16%, elevenfold, eightfold and 21%. Four more cases have no calculated rate. Nearly all the rates are of silanes and germanes, and none is of Mo, W, Ru, Rh or Ir, nor of an exchange between centres, a silylation, an addition to an oxo or a transfer of O."], "members": [{"member": "Ru(acac)2(CO) + CH3CH2I → Ru(C2H5)(acac)2I(CO) (acac is acetylacetonate, C5H7O2)", "note": "Its own record has doubts.", "ωB97M-V": 85.9, "PW6B95-D3(BJ)": 82.2, "PBE0-D3(BJ)": 88.5, "r²SCAN-D4": 59.8}, {"member": "Ru(acac)2(CO) + HCl → RuH(acac)2Cl(CO) (acac is acetylacetonate, C5H7O2)", "note": "Its own record has doubts.", "ωB97M-V": 52.2, "PW6B95-D3(BJ)": 54.8, "PBE0-D3(BJ)": 45.8, "r²SCAN-D4": 17.7}, {"member": "Ru(acac)2(CO) + HI → RuH(acac)2I(CO) (acac is acetylacetonate, C5H7O2)", "note": "Its own record has doubts.", "ωB97M-V": 20.3, "PW6B95-D3(BJ)": 20.4, "PBE0-D3(BJ)": 9.9, "r²SCAN-D4": -11.7}, {"member": "Ru(acac)2(CO) + N2H4 → Ru(acac)2(NH2)2(CO) (acac is acetylacetonate, C5H7O2)", "note": "Its own record has doubts.", "ωB97M-V": 121.1, "PW6B95-D3(BJ)": 114.0, "PBE0-D3(BJ)": 110.7, "r²SCAN-D4": 62.8}, {"member": "Ru(acac)2(CO) + NH3 → RuH(acac)2(NH2)(CO) (acac is acetylacetonate, C5H7O2)", "note": "Its own record has doubts.", "ωB97M-V": 203.7, "PW6B95-D3(BJ)": 206.6, "PBE0-D3(BJ)": 201.6, "r²SCAN-D4": 174.0}, {"member": "Ru(acac)2(CO) + Si2H6 → Ru(SiH3)2(acac)2(CO) (acac is acetylacetonate, C5H7O2)", "note": "Its own record has doubts.", "ωB97M-V": 2.1, "PW6B95-D3(BJ)": 8.3, "PBE0-D3(BJ)": 14.9, "r²SCAN-D4": 4.3}], "agreement": {"margin": 4.0, "all methods": {"on_each_member's_sign": {"agree": 4, "disagree": 1, "too_close_to_tell": 1}, "on_each_pair's_order": {"agree": 13, "disagree": 1, "too_close_to_tell": 1}}, "PW6B95-D3(BJ) against ωB97M-V": {"on_each_member's_sign": {"agree": 5, "disagree": 0, "too_close_to_tell": 1}, "on_each_pair's_order": {"agree": 15, "disagree": 0}, "mean_difference": 0.167, "mean_absolute_difference_as_percent_of_the_mean_size": 4.7, "mean_absolute_difference_in_changes_between_members_as_percent_of_their_mean_size": 6.6}, "PBE0-D3(BJ) against ωB97M-V": {"on_each_member's_sign": {"agree": 5, "disagree": 0, "too_close_to_tell": 1}, "on_each_pair's_order": {"agree": 14, "disagree": 1}, "mean_difference": -2.32, "mean_absolute_difference_as_percent_of_the_mean_size": 9.2, "mean_absolute_difference_in_changes_between_members_as_percent_of_their_mean_size": 11.9}, "r²SCAN-D4 against ωB97M-V": {"on_each_member's_sign": {"agree": 4, "disagree": 1, "too_close_to_tell": 1}, "on_each_pair's_order": {"agree": 13, "disagree": 1, "too_close_to_tell": 1}, "mean_difference": -29.7, "mean_absolute_difference_as_percent_of_the_mean_size": 37.7, "mean_absolute_difference_in_changes_between_members_as_percent_of_their_mean_size": 24.6}}}]}